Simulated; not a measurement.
{"reaction": "WO2Cl2 + GeH2 → WO2(GeH2Cl)Cl", "what": "Insertion in the gas: GeH2 inserts into the W–Cl bond.", "about": "One reaction of two uncharged molecules in the gas. The first is a precursor for atomic layer or chemical vapour deposition, a fragment of one or the product of its earlier exchanges, and the other a co-reactant, etchant, by-product or radical that it may meet. Such reactions run where doses overlap, and are only analogues of those on a surface. The reaction was listed by rule, so the same pair may react faster in another way, and its molecules may never have been made. Each is taken as a monomer, though some, such as BH3 and many of Al's, dimerise. Formulas show which atoms are joined, and no multiple bonds.", "method": {"program": "PySCF 2.15.1, in Gaussian basis sets with density fitting. Elements beyond Kr have scalar-relativistic core potentials, and lighter ones no relativity.", "search": "The learned potential OrbMol-v2 searched each molecule's shapes, conformers and spins. It sought the path from random guesses with the bonds half made, and by drawing the free molecules together, and followed each saddle down on both sides. Isomers of one complex are taken to interconvert freely.", "structures": "The lowest few forms of each molecule and the lowest path's saddles were relaxed in ωB97X-D3(BJ), in def2-TZVP with def2-SVP on C and H. So were that path's intermediates, and the reactants' complex and the deepest one where the potential binds them by over 34 kJ/mol, in one whole spin. That functional also gave the harmonic vibrations (by finite differences), the dipoles, the Mayer bond orders and the Hirshfeld charges, whose free atoms are spherical, spin-restricted Hartree–Fock ones.", "energies": "Single points on those structures in def2-TZVPD, with no counterpoise correction. ωB97M-V is the main method, and each molecule has the spin that is lowest in it. Open shells are unrestricted, and so is a singlet saddle, pair's complex or molecule with a partly filled d shell, where ωB97X-D3(BJ) finds that lower. Those states were tested for stability only in that functional, from which the others start. The d⁰ molecules of Cr, Ru and Os were tested too, unless a doubt says otherwise, but are taken as open shells only where all four functionals prefer that by 8 kJ/mol or more, since exact exchange favours it. Other singlet molecules are restricted and untested. r²SCAN has no exact exchange, and usually puts barriers too low. Spin–orbit coupling is left out, but for the levels of free O, OH and halogen atoms, which are from separate first-order PBE0 runs in our DFT code.", "CCSD(T)": "On restricted Hartree–Fock orbitals with a frozen core, in def2-TZVPP, plus MP2's change on going to def2-QZVPP. It isn't extrapolated to a complete basis. Transition metals' outer s and p shells, and the d shells of Ga to Br and In to I, are correlated in these valence bases with no counterpoise correction, which overbinds their saddles and complexes (by up to 26 kJ/mol, or 39%, in a few tests in MP2).", "thermal_terms": "Ideal gases at 1 bar, of rigid rotors with unscaled harmonic vibrations, each in one conformer. The entropy of modes under about 100 cm⁻¹ is damped by Grimme's formula. All the methods share these terms.", "rates": "Transition-state theory from the free reactants over each saddle, with Eckart's tunnelling. That is in series with their meeting, as hard spheres 5 Å across, and with the products' parting, by detailed balance with such a meeting (or for a single product, with its falling apart at kT/h). They're forward rates, in the limit of high pressure, with any complex in a steady state. An error of 10 kJ/mol changes one eightfold at 300 °C. The shared entropies' error can be tenfold too, and isn't in the spread."}, "known_errors": ["Against measurements on small molecules, ωB97M-V missed three of our five marks. Its reaction enthalpies are off by 7 kJ/mol on average (8%) in 27 cases with no transition metal, which passed, and by 20 (24%) in 14 with one, which missed. Its 16 rates of abstraction are off threefold on average, which passed. Its 12 other rates are off twentyfold, and their changes between like cases by 106%, which missed. The worst are its only two of transition metals: Ti(NMe2)4 with NH3 is ten million times too slow, for no known reason, and Fe(CO)4 with H2, which changes spin, 20,000 times too fast. Its 20 activation energies are off by 7 kJ/mol (42%), which missed. In that order CCSD(T), which lacks that Ti case, is off by 6%, 16%, elevenfold, eightfold and 21%. Four more cases have no calculated rate. Nearly all the rates are of silanes and germanes, and none is of Mo, W, Ru, Rh or Ir, nor of an exchange between centres, a silylation, an addition to an oxo or a transfer of O.", "In 47 random cases with a rate, most of them small, a separate search from other random starts gave one over ten times higher in 1 (2%), by 300,000 times, and over ten times lower in 2.", "DFT refines only the potential's lowest saddle for a stage, unless that fails. "], "molecules": {"WO2Cl2": {"spin": "singlet", "reacting_bonds": ["W–Cl 2.25 Å, order 1.09"], "charges_e": ["W +0.78"], "dipole_D": 1.84, "symmetry_number": 2}, "GeH2": {"spin": "singlet", "dipole_D": 0.05, "symmetry_number": 2}, "WO2(GeH2Cl)Cl": {"spin": "singlet", "reacting_bonds": ["W–Ge 2.58 Å, order 0.87", "Ge–Cl 2.17 Å, order 0.99"], "charges_e": ["W +0.68", "Ge +0.25"], "dipole_D": 1.76, "symmetry_number": 1}}, "the_parted_bond_in_the_product": "W–Cl 3.57 Å, order 0.06", "reaction_enthalpy_at_298_K_kJ_mol": {"ωB97M-V": -122.7, "PW6B95-D3(BJ)": -124.9, "PBE0-D3(BJ)": -137.9, "r²SCAN-D4": -133.8, "CCSD(T)": -130.4, "range": "15.2 kJ/mol, 12% of their mean size", "signs": "agree"}, "of_which_zero_point_kJ_mol": 13.5, "reaction_entropy_at_298_K_J_mol_K": -141.9, "ωB97M-V_reaction_free_energy_at_1_bar_kJ_mol": {"100 °C": -68.9, "200 °C": -53.5, "300 °C": -38.2, "400 °C": -22.8}, "paths": [{"whole_spin": "singlet", "tries": 64, "path": "The lowest found. A lower one may exist.", "stages": [{"no_barrier": "On the potential the free reactants can fall together into an intermediate with both the old and the new bonds with no barrier. ωB97X-D3(BJ) single points at 17 places on that approach, from +1 to -178 kJ/mol over those molecules in their lowest spins, show none over 4 kJ/mol, though one between two of them wouldn't show, and that functional and basis tend to bind more than ωB97M-V does."}, {"saddle_between": "an intermediate with both the old and the new bonds and the product, by descents in DFT", "imaginary_mode_cm-1": "44i", "enthalpy_over_the_free_reactants_at_298_K_kJ_mol": {"ωB97M-V": -121.7, "PW6B95-D3(BJ)": -125.2, "PBE0-D3(BJ)": -136.7, "r²SCAN-D4": -133.9, "CCSD(T)": -129.4, "range": "15.0 kJ/mol, 12% of their mean size", "signs": "agree"}, "of_which_zero_point_kJ_mol": 13.4, "entropy_at_298_K_J_mol_K": -160.7, "parting": ["W–Cl 3.20 Å, order 0.13"], "forming": ["W–Ge 2.56 Å, order 0.86", "Ge–Cl 2.19 Å, order 0.94"], "charge_on_the_first_reactants_atoms_e": -0.19, "structure_Å": "W 0.00 0.00 0.00; Cl 1.62 -0.99 -1.24; Cl -0.13 -2.86 1.42; O -0.83 1.17 -0.90; O 0.49 0.72 1.45; Ge -1.82 -1.56 0.90; H -2.56 -1.22 2.19; H -2.70 -2.34 -0.08"}], "lowest_complexes_found": [{"what": "an intermediate with both the old and the new bonds", "enthalpy_over_the_free_reactants_at_298_K_kJ_mol": {"ωB97M-V": -122.0, "PW6B95-D3(BJ)": -128.1, "PBE0-D3(BJ)": -137.2, "r²SCAN-D4": -134.7, "range": "15.2 kJ/mol, 12% of their mean size", "signs": "agree"}, "entropy_at_298_K_J_mol_K": -157.1, "parting": ["W–Cl 2.60 Å, order 0.43"], "forming": ["W–Ge 2.55 Å, order 0.77", "Ge–Cl 2.28 Å, order 0.73"], "charge_on_the_first_reactants_atoms_e": -0.22}, {"what": "the reactants' complex", "enthalpy_over_the_free_reactants_at_298_K_kJ_mol": {"ωB97M-V": -90.9, "PW6B95-D3(BJ)": -100.6, "PBE0-D3(BJ)": -102.2, "r²SCAN-D4": -105.2, "range": "14.3 kJ/mol, 14% of their mean size", "signs": "agree"}, "entropy_at_298_K_J_mol_K": -156.3, "parting": ["W–Cl 2.30 Å, order 1.07"], "forming": ["W–Ge 2.91 Å, order 0.27", "Ge–Cl 4.18 Å, order 0.00"], "other_bonds_between_the_two": ["W–H 1.87 Å, order 0.51", "O–Ge 1.96 Å, order 0.55"], "charge_on_the_first_reactants_atoms_e": -0.11}]}], "rates": {"°C": [100, 200, 300, 400], "log10_rate_constant_cm3_per_molecule_and_s": {"ωB97M-V": [-9.5, -9.5, -9.4, -9.4], "PW6B95-D3(BJ)": [-9.5, -9.5, -9.4, -9.4], "PBE0-D3(BJ)": [-9.5, -9.5, -9.4, -9.4], "r²SCAN-D4": [-9.5, -9.5, -9.4, -9.4], "CCSD(T)": [-9.5, -9.5, -9.4, -9.4], "range": [0.0, 0.0, 0.0, 0.0]}, "ωB97M-V_log10_chance_per_collision": [0.0, 0.0, 0.0, 0.0], "ωB97M-V_limited_at_300_°C_by": "the reactants' meeting, so this is only a ceiling, and the need to line up can make the real rate far lower", "ωB97M-V_tunnelling_factor_at_the_highest_saddle": [1.0, 1.0, 1.0, 1.0]}, "doubts": ["A single product has to lose its energy in collisions, so at a reactor's low pressure the rate can be far lower, or the product may fall apart in another way.", "Some of these results are doubtful; see the notes after them."], "notes_on_the_results": {"doubts": ["Its highest saddle lies below the free reactants in electronic energy, where transition-state theory overstates the rate."]}, "run_times": ["search over shapes, conformers and spins, with the learned potential OrbMol-v2, 3 runs (3 to 8 atoms): 9 to 26 s each on 4 vCPUs (AMD EPYC, Intel Xeon).", "ωB97X-D3(BJ) relaxations and vibrations, and single points in four functionals, in PySCF, 3 runs (5 to 8 atoms): 180 to 563 s each on 8 vCPUs (AMD EPYC).", "ωB97X-D3(BJ) relaxations and vibrations, and single points in four functionals, in PySCF (3 atoms): 19 s on 4 vCPUs (AMD EPYC).", "search for a reaction's path, with the learned potential OrbMol-v2 (8 atoms): 114 s on 16 vCPUs (Intel Xeon).", "ωB97X-D3(BJ) single points along a path, in PySCF (8 atoms): 185 s on 8 vCPUs (AMD EPYC).", "ωB97X-D3(BJ) saddle search and vibrations, and single points in four functionals, in PySCF (8 atoms): 1,689 s on 8 vCPUs (AMD EPYC).", "ωB97X-D3(BJ) relaxation of a complex, its vibrations, and single points in four functionals, in PySCF, 2 runs (8 atoms): 426 to 515 s each on 8 vCPUs (AMD EPYC).", "CCSD(T) in a triple-zeta basis, and MP2 in that and a quadruple-zeta one, in PySCF, 2 runs (8 atoms): 1,069 to 2,372 s each on 16 vCPUs (AMD EPYC, Intel Xeon).", "CCSD(T) in a triple-zeta basis, and MP2 in that and a quadruple-zeta one, in PySCF (5 atoms): 248 s on 8 vCPUs (AMD EPYC).", "CCSD(T) in a triple-zeta basis, and MP2 in that and a quadruple-zeta one, in PySCF (3 atoms): 7 s on 4 vCPUs (AMD EPYC).", "search for forms with a further donor on the metal, with the learned potential OrbMol-v2 (8 atoms): 28 s on 8 vCPUs (AMD EPYC)."]}